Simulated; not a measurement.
{"series": "Diffusion of Cl along the Σ3 (111)[1-10] symmetric tilt boundary of metals", "what_changes": "the host", "about": "These values are gathered from the members' own records, and the series may have further members that aren't given here. A pair of members is compared in the methods that have both. The methods disagree on it if two put it in opposite orders, each by more than any stated margin, and it's otherwise too close to tell if one is within that margin. Signs are counted likewise. A percentage is null where the mean size is within the margin. Agreement between methods doesn't show that they're right.", "quantities": [{"quantity": "activation energy in the easiest direction, in eV", "methods_and_checks": ["r²SCAN forms and saddles in the DFT code, from a learned potential's search, with the other methods as single points on those structures, scaled to their own lattices. They're at 0 K, with one defect in a small periodic cell. Each activation energy counts from the lowest state in its own cell, so a boundary that binds the mover can have a higher one than the crystal and still carry more. H, B, C, N and O were made to travel only as interstitials. This sort missed its lab check, of activation energies in metals. Differences between guests in one metal were off by 0.41 eV, or 148% of their measured size. Differences between metals' self-diffusion were off by 0.50 eV, or 54% of their measured size. Most guests' measurements are of the triple product, which includes segregation, and were compared with the route's top over the guest in the perfect crystal. The median of three of our higher-energy boundaries stood for a polycrystal. Each was taken in its easiest direction, though a real polycrystal needs the harder ones too."], "members": [{"member": "Cu (fcc)", "r²SCAN": 1.36, "PBEsol": 1.53, "RPBE": 1.17}, {"member": "Mo (bcc)", "r²SCAN": 1.43, "PBEsol": 1.66, "RPBE": 1.4}, {"member": "Rh (fcc)", "r²SCAN": 2.22, "PBEsol": 2.63, "RPBE": 2.11}, {"member": "W (bcc)", "r²SCAN": 1.67, "PBEsol": 1.8, "RPBE": 1.47}, {"member": "Ir (fcc)", "r²SCAN": 3.12, "PBEsol": 3.09, "RPBE": 2.85}], "agreement": {"margin": 0.05, "all methods": {"on_each_member's_sign": {"agree": 5, "disagree": 0}, "on_each_pair's_order": {"agree": 10, "disagree": 0}}, "PBEsol against r²SCAN": {"on_each_member's_sign": {"agree": 5, "disagree": 0}, "on_each_pair's_order": {"agree": 10, "disagree": 0}, "mean_difference": 0.182, "mean_absolute_difference_as_percent_of_the_mean_size": 9.9, "mean_absolute_difference_in_changes_between_members_as_percent_of_their_mean_size": 22.7}, "RPBE against r²SCAN": {"on_each_member's_sign": {"agree": 5, "disagree": 0}, "on_each_pair's_order": {"agree": 10, "disagree": 0}, "mean_difference": -0.16, "mean_absolute_difference_as_percent_of_the_mean_size": 8.2, "mean_absolute_difference_in_changes_between_members_as_percent_of_their_mean_size": 13.2}}}, {"quantity": "segregation energy of the lowest state, in eV (negative where it's bound)", "methods_and_checks": ["r²SCAN forms and saddles in the DFT code, from a learned potential's search, with the other methods as single points on those structures, scaled to their own lattices. They're at 0 K, with one defect in a small periodic cell. Each activation energy counts from the lowest state in its own cell, so a boundary that binds the mover can have a higher one than the crystal and still carry more. H, B, C, N and O were made to travel only as interstitials. This sort missed its lab check, of activation energies in metals. Differences between guests in one metal were off by 0.41 eV, or 148% of their measured size. Differences between metals' self-diffusion were off by 0.50 eV, or 54% of their measured size. Most guests' measurements are of the triple product, which includes segregation, and were compared with the route's top over the guest in the perfect crystal. The median of three of our higher-energy boundaries stood for a polycrystal. Each was taken in its easiest direction, though a real polycrystal needs the harder ones too."], "members": [{"member": "Cu (fcc)", "r²SCAN": 0.01, "PBEsol": 0.0, "RPBE": 0.01}, {"member": "Mo (bcc)", "r²SCAN": -1.93, "PBEsol": -1.72, "RPBE": -1.62}, {"member": "Rh (fcc)", "r²SCAN": -0.1, "PBEsol": -0.1, "RPBE": -0.09}, {"member": "W (bcc)", "r²SCAN": -2.49, "PBEsol": -2.16, "RPBE": -2.0}, {"member": "Ir (fcc)", "r²SCAN": -0.63, "PBEsol": -0.39, "RPBE": -0.56}], "agreement": {"margin": 0.05, "all methods": {"on_each_member's_sign": {"agree": 4, "disagree": 0, "too_close_to_tell": 1}, "on_each_pair's_order": {"agree": 10, "disagree": 0}}, "PBEsol against r²SCAN": {"on_each_member's_sign": {"agree": 4, "disagree": 0, "too_close_to_tell": 1}, "on_each_pair's_order": {"agree": 10, "disagree": 0}, "mean_difference": 0.154, "mean_absolute_difference_as_percent_of_the_mean_size": 15.3, "mean_absolute_difference_in_changes_between_members_as_percent_of_their_mean_size": 13.5}, "RPBE against r²SCAN": {"on_each_member's_sign": {"agree": 4, "disagree": 0, "too_close_to_tell": 1}, "on_each_pair's_order": {"agree": 10, "disagree": 0}, "mean_difference": 0.176, "mean_absolute_difference_as_percent_of_the_mean_size": 17.1, "mean_absolute_difference_in_changes_between_members_as_percent_of_their_mean_size": 18.7}}}, {"quantity": "activation energy in the easiest direction less the perfect crystal's, in eV", "methods_and_checks": ["r²SCAN forms and saddles in the DFT code, from a learned potential's search, with the other methods as single points on those structures, scaled to their own lattices. They're at 0 K, with one defect in a small periodic cell. Each activation energy counts from the lowest state in its own cell, so a boundary that binds the mover can have a higher one than the crystal and still carry more. H, B, C, N and O were made to travel only as interstitials. This sort missed its lab check, of activation energies in metals. Differences between guests in one metal were off by 0.41 eV, or 148% of their measured size. Differences between metals' self-diffusion were off by 0.50 eV, or 54% of their measured size. Most guests' measurements are of the triple product, which includes segregation, and were compared with the route's top over the guest in the perfect crystal. The median of three of our higher-energy boundaries stood for a polycrystal. Each was taken in its easiest direction, though a real polycrystal needs the harder ones too."], "members": [{"member": "Cu (fcc)", "r²SCAN": -0.08}, {"member": "Mo (bcc)", "r²SCAN": -1.64, "PBEsol": -1.5, "RPBE": -1.59}, {"member": "Rh (fcc)", "r²SCAN": -0.51, "PBEsol": -0.55, "RPBE": -0.48}, {"member": "W (bcc)", "r²SCAN": -2.31, "PBEsol": -2.22, "RPBE": -2.4}, {"member": "Ir (fcc)", "PBEsol": -0.38, "RPBE": -0.13}]}, {"quantity": "activation energy of that mover's dilute flux in the easiest direction less the perfect crystal's, in eV (with the segregation energy counted)", "methods_and_checks": ["r²SCAN forms and saddles in the DFT code, from a learned potential's search, with the other methods as single points on those structures, scaled to their own lattices. They're at 0 K, with one defect in a small periodic cell. Each activation energy counts from the lowest state in its own cell, so a boundary that binds the mover can have a higher one than the crystal and still carry more. H, B, C, N and O were made to travel only as interstitials. This sort missed its lab check, of activation energies in metals. Differences between guests in one metal were off by 0.41 eV, or 148% of their measured size. Differences between metals' self-diffusion were off by 0.50 eV, or 54% of their measured size. Most guests' measurements are of the triple product, which includes segregation, and were compared with the route's top over the guest in the perfect crystal. The median of three of our higher-energy boundaries stood for a polycrystal. Each was taken in its easiest direction, though a real polycrystal needs the harder ones too."], "members": [{"member": "Cu (fcc)"}, {"member": "Mo (bcc)", "r²SCAN": -3.56, "PBEsol": -3.22, "RPBE": -3.21}, {"member": "Rh (fcc)", "r²SCAN": -0.61, "PBEsol": -0.64, "RPBE": -0.57}, {"member": "W (bcc)", "r²SCAN": -4.8, "PBEsol": -4.39, "RPBE": -4.4}, {"member": "Ir (fcc)", "r²SCAN": -0.7, "PBEsol": -0.77, "RPBE": -0.69}]}]}